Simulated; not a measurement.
{"property": "binding of a point defect to a dislocation", "host": "Ta", "host_structure": "bcc", "dislocation": "⟨100⟩ edge dislocation", "burgers_vector": "⟨100⟩, 3.28 Å long", "line": "⟨011⟩", "glide_plane": "{011}", "defect": "Zn in place of Ta", "series": ["Substitutes for Ta, and its vacancy, at the ⟨100⟩ edge dislocation in Ta, by defect", "Zn in place of Ta at the dislocations of Ta, by dislocation", "Substitutional Zn at the ⟨100⟩ edge dislocation in bcc elements, by host"], "definition": "The defect's energy in the perfect crystal less that at its best place found at the core, each over the same cell without it, so that a positive value means attraction. The defect is defined by the atoms added and removed, and may take any shape.", "cell": "A periodic cell of 408 atoms, 9.3 Å long along the line, has two straight dislocations of opposite sign. Each lies 19 Å from the nearest other, and the cell was strained to cancel its mean normal stresses across the line, which leaves shear stresses of up to 0.1 GPa. One dislocation takes the defect.", "method": "Plane-wave PAW DFT in our DFT code, at 0 K, with no vibrations or spin–orbit coupling. Every run has a cutoff of 330 eV (the middle of its fade, and below the program's default for many elements), with our DFT code's larger frozen core for Ta, and Gaussian smearing of 0.25 eV. PBEsol relaxed the structures, at its own lattice. The values in r²SCAN and RPBE are single points on those, scaled to each one's own volume. Each supercell's energy follows our DFT code's search for lower electronic states, magnetic ones included. The reference is a perfect supercell of 252 atoms with the same length along the line. Forces are under 0.02 eV/Å, with the atoms over 11 Å across the line from the defect held, on a 1×1×2 k-mesh that is shifted by a quarter step. Half-shifted meshes of 2×2×7 and 3×3×7 in the two cells, run from the same moments with no new search, change PBEsol's binding by +0.02 eV, which is added to each method's value. They also decide between places within 0.08 eV.", "search": "At the core the learned potential PET-MAD made 47 relaxations, from unlike sites and from random leaps. DFT relaxed 4 structures: the lowest of those and some sites picked for their strain or bonding. The perfect crystal was searched likewise, with 1 in DFT.", "known_errors": "This kind of calculation narrowly missed its check against measurements. r²SCAN gave 9 of 13 bindings within a factor of 1.5 (median error 18%), while H in Al, N in Fe, O in Ta and Ag in Al were 36 to 70% too weak. Differences between like cases had 13 of 16 signs right, but a median error of 53%, where 50% was allowed. That covers only the hosts Al, Fe, Ni, Cu, Ag, Ta and W. In a test with embedded-atom potentials, this cell bound a vacancy 25% more strongly in W and 1% more strongly in Fe than a cell over twice as wide. In 5 DFT repeats, a line at least half as long again changed the binding by 0.015 eV (3%) on average. In 11 random cases, a search twice as wide and from another seed changed none by over 0.03 eV (3%). On nine bindings in Al, Cu, Mo and W, eight of them in smaller cells, r²SCAN in VASP differed by 0.012 eV (2%) on average, and by at most 0.035 eV (9%). On 27 in Al, Nb and Ta it differed by 0.029 eV (4%) on average, and most for Fe, whose moments differed too: by 0.12 eV (14%) in Ta, and by 0.23 eV in Nb, where our DFT code found no binding. In 58 tests of r²SCAN, PBEsol and RPBE on small cells, these settings gave forces within 0.5% of those at 600 eV with the default cores.", "binding_energy_eV": {"PBEsol": 1.43, "r²SCAN": 1.49, "RPBE": 1.29}, "agreement": "All find attraction. They span 0.20 eV, or 14% of their mean size.", "by_place": {"about": "PBEsol's binding at each unlike place that it relaxed, on the relaxations' mesh, plus the finer meshes' change of the best place's binding. So the other rows can be 0.1 eV off.", "columns": ["x from the core's middle (Å)", "y", "the clean site's volume (% over the crystal's)", "nearest atoms", "binding (eV)"], "rows": [[0.4, -1.2, -9.6, "11 Ta at 2.63–3.13 Å", 1.43], [-1.2, -1.2, -3.0, "11 Ta at 2.62–3.16 Å", 1.4], [-13.6, -0.2, 0.0, "14 Ta at 2.83–3.31 Å", -0.02, "between the dislocations"], [0.8, 1.7, 23.6, "8 Ta at 2.67–3.32 Å", -0.04]]}, "structures_in_PBEsol": {"about": "Of the main states. Atoms are given in Å from the guest, with z along the line, and at the core y normal to {011}. The crystal's nearest neighbours are 2.84 Å apart. A Löwdin charge depends on its basis, and suits only a comparison of the two places.", "clean_core": {"atoms_unlike_the_crystal's_by_common_neighbour_analysis_in_4.64_ang_of_line": {"other": 10}}, "at_the_core": {"ang_from_the_core's_middle": 1.3, "side": "the extra half-plane's (compressed)", "clean_site's_Voronoi_volume_percent_over_the_crystal's": -9.6, "nearest_atoms": "11 Ta at 2.63–3.13 Å", "ang_off_its_site": 0.09, "host_atoms_that_moved_over_0.3_bonds": 0, "Lowdin_charge_e": 1.15, "moment_added_to_the_cell_muB": 0.0, "atoms": ["Zn 0.00 0.00 0.00", "Ta 1.59 -2.10 0.00", "Ta -1.59 -2.11 0.00", "Ta 0.08 2.65 -0.01", "Ta -1.38 0.30 -2.25", "Ta -1.38 0.30 2.25", "Ta 1.32 0.44 2.29", "Ta 1.31 0.44 -2.29", "Ta 2.75 0.56 0.00", "Ta -2.77 0.55 0.00", "Ta 0.01 -2.10 2.31", "Ta 0.01 -2.11 -2.31"]}, "in_the_perfect_crystal": {"nearest_atoms": "14 Ta at 2.85–3.29 Å", "ang_off_its_site": 0.0, "host_atoms_that_moved_over_0.3_bonds": 0, "Lowdin_charge_e": 1.12, "moment_added_to_the_cell_muB": 0.0, "atoms": ["Zn 0.00 0.00 0.00", "Ta 1.64 2.32 0.00", "Ta -1.64 -2.32 0.00", "Ta 1.64 0.01 -2.33", "Ta -1.64 -0.01 2.33", "Ta -1.64 0.00 -2.33", "Ta 1.64 0.00 2.33", "Ta -1.64 2.33 0.00", "Ta 1.64 -2.33 0.00", "Ta -3.28 0.00 0.00", "Ta 3.28 0.00 0.00", "Ta 0.00 -2.32 -2.32", "Ta 0.00 2.32 2.32", "Ta 0.00 2.32 -2.32", "Ta 0.00 -2.32 2.32"]}}, "run_times": ["PBEsol relaxation of the host alone in the dipole's cell, with a search for lower electronic states, in our DFT code (408 atoms): 94 s on one H100.", "a search of a defect's sites and shapes, with the learned potential PET-MAD, 2 runs (252 to 408 atoms): 77 to 159 s each on 16 vCPUs (Intel Xeon).", "PBEsol relaxation of the defect in the dipole's cell, with a search for lower electronic states, in our DFT code, 4 runs (408 atoms): 88 to 92 s each on one H100.", "PBEsol single point of the host alone in the dipole's cell, on a finer mesh, in our DFT code (408 atoms): 31 s on one H100.", "PBEsol single point of the defect in the dipole's cell, on a finer mesh, in our DFT code, 2 runs (408 atoms): 30 to 31 s each on one H100.", "r²SCAN single point of the defect in the dipole's cell, with a search for lower electronic states, in our DFT code (408 atoms): 132 s on one H100.", "r²SCAN single point of the host alone in the dipole's cell, with a search for lower electronic states, in our DFT code (408 atoms): 131 s on one H100.", "RPBE single point of the defect in the dipole's cell, with a search for lower electronic states, in our DFT code (408 atoms): 70 s on one H100.", "RPBE single point of the host alone in the dipole's cell, with a search for lower electronic states, in our DFT code (408 atoms): 87 s on one H100.", "PBEsol relaxation of the host alone in the perfect supercell, with a search for lower electronic states, in our DFT code (252 atoms): 33 s on one H100.", "PBEsol relaxation of the defect in the perfect supercell, with a search for lower electronic states, in our DFT code (252 atoms): 37 s on one H100.", "PBEsol single point of the host alone in the perfect supercell, on a finer mesh, in our DFT code (252 atoms): 27 s on one H100.", "PBEsol single point of the defect in the perfect supercell, on a finer mesh, in our DFT code (252 atoms): 24 s on one H100.", "r²SCAN single point of the defect in the perfect supercell, with a search for lower electronic states, in our DFT code (252 atoms): 55 s on one H100.", "r²SCAN single point of the host alone in the perfect supercell, with a search for lower electronic states, in our DFT code (252 atoms): 57 s on one H100.", "RPBE single point of the defect in the perfect supercell, with a search for lower electronic states, in our DFT code (252 atoms): 33 s on one H100.", "RPBE single point of the host alone in the perfect supercell, with a search for lower electronic states, in our DFT code (252 atoms): 38 s on one H100."]}